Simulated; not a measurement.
{"formula": "Sr4InSi3", "space_group": "Pmm2", "property": "orbital make-up of the electronic states", "method": {"name": "r²SCAN, with Löwdin's projections of the states", "program": "our DFT code", "known_error": "In our tests on 61 crystals, our DFT code and VASP agreed within 0.05 eV on a centre and 1 point on a share nine times in ten, but another choice of orbitals often changes a share by 10 to 60% of itself, and typically moves a centre by 0.1 eV, or by 0.3 for an early metal's d and 0.7 for a metal's p."}, "notes": ["Our DFT code projects the states on free atoms' orbitals, made orthogonal by Löwdin's method, and our own script averages over energy, so counts and shares are approximate.", "A shell's centre is the mean energy of the middle 80% of its filled states, over all its element's atoms, and its marks are the means around their 10% and 90% points. Its count includes its share of the bonds, so a formally empty shell has one too.", "Energies are from the Fermi level, and states are counted down to −17 eV. A shell may have gaps between its marks, so its centre is a mean and needn't be a level. Weight in a distant band can pull a mark far out, and the centre too.", "Densities of states are of both spins, and are converged to about 5%, except beside narrow peaks and in dips. Those at the Fermi level are averaged over about 0.1 eV, so beside a steep edge they take in its tail.", "The rest of the states lies in shells that aren't named, such as most elements' outer s, or in no orbital, as between the atoms. Most metals' empty p shells aren't projected on, so their neighbours' counts and shares take in part of that weight.", "The empty d shell of Sr is projected on for the shares, and not for the counts.", "The d shell of Sr is wide enough to take in part of the neighbours' states, so its weight at the Fermi level can be too high.", "These states are calculated without spin–orbit coupling, which would split In 5p."], "structure": {"cell": {"a": 4.26, "b": 4.827, "c": 11.637}, "sites": [["Sr", "1a", 0, 0, 0], ["Sr", "1b", 0, 0.5, 0.4815], ["Sr", "1c", 0.5, 0, 0.2644], ["Sr", "1d", 0.5, 0.5, 0.7725], ["In", "1a", 0, 0, 0.693], ["Si", "1b", 0, 0.5, 0.1909], ["Si", "1c", 0.5, 0, 0.551], ["Si", "1d", 0.5, 0.5, 0.0694]], "relaxed_in": "r²SCAN", "starting_structure": "a guess, made by putting other elements into another crystal's structure, and relaxing or resizing it with learned potentials"}, "values": {"filled_shells": {"In 5s": {"electrons_per_atom": 1.4, "centre_eV": -5.44, "lower_mark_eV": -8.2, "upper_mark_eV": -2.5}, "In 5p": {"electrons_per_atom": 2.8, "centre_eV": -1.69, "lower_mark_eV": -5.8, "upper_mark_eV": -0.4}, "Si 3p": {"electrons_per_atom": 3.6, "centre_eV": -2.09, "lower_mark_eV": -5.1, "upper_mark_eV": -0.7}}, "states_at_the_fermi_level_per_eV_per_atom": 0.22, "mean_states_per_eV_per_atom_in_ranges_from_the_fermi_level": {"−1.5 to 0 eV": 0.59, "−0.3 to 0 eV": 0.25, "0 to 0.3 eV": 0.24, "0 to 1.5 eV": 0.52}, "shares_at_the_fermi_level_percent": {"Sr 4d": 49, "In 5p": 23, "Si 3p": 21, "the rest": 6}, "states_at_the_fermi_level_per_eV_per_atom_of_its_element": {"Sr 4d": 0.22, "In 5s": 0.006, "In 5p": 0.41, "Si 3p": 0.12}}, "ground_state": {"method": "r²SCAN", "program": "our DFT code", "energy_above_hull_meV_per_atom": 20, "magnetic_order": "none"}, "notes_on_the_results": {"notes": ["Within 1.5 eV of the Fermi level the density of states, per eV and atom and averaged over about 0.1 eV, is highest (0.96) at −1.10 eV. It stays above half of that from −1.73 to −0.53 eV, which reaches beyond those 1.5 eV. Within 1.5 eV of the Fermi level it is lowest (0.22) at the Fermi level."]}, "run_times": {"this_property": ["Our DFT code, r²SCAN single point with density of states, 2 runs (8 atoms, 192 k-points, 1,344-point k-mesh for the density of states): 40 to 45 s each on 16 vCPUs (AMD EPYC).", "Of these, the runs added for the analysis of the shells (methods run: r²SCAN) used 12 vCPU-minutes.", "Of these, the runs added for the analysis of the Fermi level (methods run: r²SCAN) used 11 vCPU-minutes.", "A calculation may also rest on runs that weren't added for it."]}}